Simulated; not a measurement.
{"series": "Competing phases: Ruddlesden–Popper A₃Sn₂O₇, stress-free", "what_changes": "A", "about": "These values are gathered from the members' own records, and the series may have further members that aren't given here. A pair of members is compared in the methods that have both. The methods disagree on it if two put it in opposite orders, each by more than any stated margin, and it's otherwise too close to tell if one is within that margin. Signs are counted likewise. A percentage is null where the mean size is within the margin. Agreement between methods doesn't show that they're right.", "quantities": [{"quantity": "its energy over the compounds into which it could split, in meV per formula unit", "methods_and_checks": ["DFT in VASP at 0 K, in small ordered cells, from structures that the learned potential PET-MAD proposed. Each functional has its own relaxations, but for HSE06, which is on the r²SCAN+rVV10 structures. For such cells it has no check against measurements."], "members": [{"member": "Ba", "r²SCAN+rVV10": -454.3, "PBEsol": -509.5, "LDA": -491.0, "HSE06": -476.0}, {"member": "Ca", "r²SCAN+rVV10": 164.1, "PBEsol": 73.6, "LDA": 149.7, "HSE06": 50.0}, {"member": "Sr", "r²SCAN+rVV10": -106.9, "PBEsol": -143.5, "LDA": -95.5, "HSE06": -165.6}], "agreement": {"margin": 1.5, "all methods": {"on_each_member's_sign": {"agree": 3, "disagree": 0}, "on_each_pair's_order": {"agree": 3, "disagree": 0}}, "PBEsol against r²SCAN+rVV10": {"on_each_member's_sign": {"agree": 3, "disagree": 0}, "on_each_pair's_order": {"agree": 3, "disagree": 0}, "mean_difference": -60.8, "mean_absolute_difference_as_percent_of_the_mean_size": 25.1, "mean_absolute_difference_in_changes_between_members_as_percent_of_their_mean_size": 8.7}, "LDA against r²SCAN+rVV10": {"on_each_member's_sign": {"agree": 3, "disagree": 0}, "on_each_pair's_order": {"agree": 3, "disagree": 0}, "mean_difference": -13.2, "mean_absolute_difference_as_percent_of_the_mean_size": 8.6, "mean_absolute_difference_in_changes_between_members_as_percent_of_their_mean_size": 7.8}, "HSE06 against r²SCAN+rVV10": {"on_each_member's_sign": {"agree": 3, "disagree": 0}, "on_each_pair's_order": {"agree": 3, "disagree": 0}, "mean_difference": -64.8, "mean_absolute_difference_as_percent_of_the_mean_size": 26.8, "mean_absolute_difference_in_changes_between_members_as_percent_of_their_mean_size": 14.9}}}]}